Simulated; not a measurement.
{"property": "ideal tensile strength", "host": "IrSi", "host_structure": "MnP-type", "load": "tension along [1 0 0]", "series": ["Ideal strengths of MnP-type IrSi", "The ideal strength of MnP-type crystals in tension along [1 0 0]"], "definition": "The crystal is stretched along [1 0 0], which is z, with its atoms and the other five stresses relaxed. The x axis is along [0 1 0]. The ideal strength is the first peak of the true stress against the engineering strain, along a path that keeps the cell's periodicity and the symmetry that the load leaves. It is an upper bound for a crystal with no defects, and real ones usually fail far below it.", "method": "r²SCAN, PBEsol and RPBE each relaxed the crystal and followed its own path, in VASP 6.6.1 (a patched build), in a cell of 8 atoms with 864 k-points and Methfessel–Paxton smearing of 0.2 eV. All values are from plane waves to 600 eV and the PAW datasets Ir_sv_GW and Si. Stresses were corrected for the basis's Pulay stress. An optimiser of ours relaxed whatever the load's symmetry leaves free, until what was left should change the stress by about 1% or 0.02 GPa, though a point, even the peak, can be some 6% high where the crystal is about to give way. The highest point was then nudged, within that symmetry, and relaxed again more tightly. A fall of under 2% or 0.12 GPa isn't counted as a peak. The peak is the highest calculated point, so its strain can be off by half a step, and its stress can be about 2% low. The runs had no spin, and at the highest stress a start from parallel moments found no lower state. r²SCAN's path was tested near its highest stress, and further back if it was unstable there. The test took the phonons by finite displacements (Phonopy), at the 4 wavevectors of a supercell of 32 atoms with 108 k-points, and long waves in every direction from the elastic constants under that stress. It misses instabilities at other wavevectors, and any that has healed by that strain. Wavevectors are in the conventional cell's reciprocal vectors. There is no spin–orbit coupling, zero-point motion or temperature.", "known_errors": "On the cases calculated so far, the main method missed its check against published measurements, most of them taken from abstracts or at second hand: the limit in tension should be at least the strength of the best whiskers, nanowires and sheets, and was 2.4 times that at the median of 31 axes. But it was over 10% below in 5, mostly fcc metals along [1 1 0], whose measurements are themselves doubtful. Over all, the order was right in 84% of the pairs whose measurements differ by over 30%. In a sample of cases, a finer k-mesh with less smearing moved most peaks by under 1%, but several metals' by up to 7%. Where a curve pauses, the mesh can also decide whether that pause counts as the first peak, and so change the value severalfold. Single points in a second code, our DFT code, on the same structures gave most peak stresses within 2%, and all over 1 GPa within 6%. A metal's first slope is less certain than its peak. ", "peak_stress_GPa": {"r2SCAN": 18.1, "PBEsol": 12.7, "RPBE": 14.3}, "agreement": "The methods span 5.4 GPa, or 36% of their mean size.", "strain_at_the_peak_percent": {"r2SCAN": 5.6, "PBEsol": 4.6, "RPBE": 5.6}, "how_the_path_ends": {"r2SCAN": "The stress passes through a smooth peak.", "PBEsol": "The stress falls steeply or the crystal gives way between the peak and a strain of 5.0%.", "RPBE": "The stress falls steeply or the crystal gives way between the peak and a strain of 5.9%."}, "earlier_instability": "In r²SCAN no tested phonon or long wave is clearly unstable at a strain of 5.6%, where the stress is 100% of its highest.", "peak_stress_over_modulus_under_this_load_r2SCAN": 0.047, "unstrained_crystal": {"space_group": "Pnma (62)", "conventional_cell_to_which_the_indices_refer": {"r2SCAN": {"a_ang": 5.541, "b_ang": 3.25, "c_ang": 6.27}, "PBEsol": {"a_ang": 5.533, "b_ang": 3.225, "c_ang": 6.274}, "RPBE": {"a_ang": 5.593, "b_ang": 3.288, "c_ang": 6.333}}, "modulus_under_this_load_from_the_elastic_constants_r2SCAN_GPa": 386, "the_same_from_a_parabola_through_the_path's_first_three_points_r2SCAN_GPa": 396, "structure_r2SCAN": {"cell_ang": [[0.0, 0.0, 5.541], [3.25, 0.0, 0.0], [0.0, 6.27, 0.0]], "atoms_ang": ["Ir 0.813 1.288 0.008", "Ir 2.438 4.423 2.762", "Ir 2.438 4.983 5.533", "Ir 0.813 1.847 2.779", "Si 0.813 3.531 1.006", "Si 2.438 0.396 1.765", "Si 2.438 2.740 4.535", "Si 0.813 5.875 3.776"]}}, "path_r2SCAN": {"columns": ["strain_percent", "stress_GPa", "energy_meV_per_atom", "volume_change_percent", "strain_along_x_percent", "strain_along_y_percent", "the_Ir–Ir_bond_that_stretches_most_ang"], "rows": ["0.0 | -0.01 | 0.0 | 0.0 | 0.0 | 0.0 | 2.826", "1.0 | 3.84 | 1.7 | 0.3 | -0.6 | 0.0 | 2.854", "2.5 | 9.18 | 10.3 | 0.9 | -1.4 | -0.2 | 2.895", "3.8 | 13.1 | 22.4 | 1.3 | -2.1 | -0.3 | 2.93", "4.4 | 15.0 | 29.9 | 1.5 | -2.4 | -0.4 | 2.947", "5.0 | 16.7 | 38.4 | 1.7 | -2.7 | -0.4 | 2.964", "5.6 | 18.1 | 47.7 | 1.9 | -3.1 | -0.5 | 2.982", "6.2 | 17.7 | 57.3 | 1.5 | -4.2 | -0.2 | 3.001", "7.5 | 14.6 | 73.3 | 0.3 | -7.1 | 0.4 | 3.04"]}, "tests_of_stability_r2SCAN": {"columns": ["strain_percent", "lowest_phonon", "stiffness_of_the_softest_long_wave_GPa"], "rows": ["5.6 | 0.57 THz at q = (0.5, 0.25, 0.5) | 32.9"]}, "path_PBEsol_strain_percent_and_stress_GPa": "0.0 0.01; 1.0 3.54; 2.5 8.37; 3.1 10.2; 3.8 11.8; 4.3 12.7; 4.6 12.7; 5.0 11.6", "path_RPBE_strain_percent_and_stress_GPa": "0.0 0.0; 1.0 3.23; 2.5 7.82; 3.8 11.2; 4.4 12.7; 5.0 14.1; 5.6 14.3; 5.9 13.5", "at_the_highest_stress_r2SCAN": {"space_group": "Pnma (62)", "stresses_xx_yy_zz_yz_xz_xy_GPa_tension_positive": [-0.02, 0.01, 18.1, 0.0, 0.0, 0.0], "bonds_in_the_cell_with_their_lengths_unstrained_and_here_ang": ["4 Ir–Ir: 2.83 to 2.98", "4 Si–Si: 2.70 to 2.76", "8 Ir–Si: 2.55 to 2.60", "4 Ir–Si: 2.44 to 2.47", "4 Ir–Si: 2.45 to 2.47", "8 Ir–Si: 2.40 to 2.40"], "structure": {"cell_ang": [[0.0, 0.0, 5.853], [3.149, 0.0, 0.0], [0.0, 6.242, 0.0]], "atoms_ang": ["Ir 0.787 1.273 -0.012", "Ir 2.362 4.394 2.939", "Ir 2.362 4.968 5.865", "Ir 0.787 1.847 2.914", "Si 0.787 3.491 1.071", "Si 2.362 0.370 1.855", "Si 2.362 2.751 4.782", "Si 0.787 5.871 3.997"]}}, "run_times": ["r²SCAN relaxation of the crystal, in VASP (8 atoms): 1,278 s on 32 vCPUs (AMD EPYC).", "r²SCAN relaxations along the path, in VASP, 2 runs (8 atoms): 486 to 1,430 s each on 32 vCPUs (AMD EPYC).", "r²SCAN single point at the peak, and a trial of moments, in VASP (8 atoms): 381 s on 32 vCPUs (AMD EPYC).", "r²SCAN phonons and stiffness of the unstrained crystal, in VASP (32 atoms): 8,382 s on 32 vCPUs (AMD EPYC).", "r²SCAN phonons and stiffness of the strained crystal, in VASP (32 atoms): 6,827 s on 32 vCPUs (Intel Xeon).", "PBEsol relaxation of the crystal, in VASP (8 atoms): 227 s on 32 vCPUs (AMD EPYC).", "PBEsol relaxations along the path, in VASP (8 atoms): 625 s on 32 vCPUs (Intel Xeon).", "RPBE relaxation of the crystal, in VASP (8 atoms): 196 s on 32 vCPUs (AMD EPYC).", "RPBE relaxations along the path, in VASP (8 atoms): 1,137 s on 32 vCPUs (AMD EPYC)."]}